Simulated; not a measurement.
{"material": "Fm-3m Ir(110) on Pnma LaCrO₃(001)", "family": "metals on semiconductors and insulators", "design": {"substrate": "LaCrO3", "film": "Ir", "fit": 1}, "method": "One abrupt interface between two stoichiometric slabs in vacuum, at 0 K, with the film strained to the substrate. Indices are on the axes of each space group's standard setting. Each crystal was relaxed beforehand in r²SCAN+rVV10 in VASP. The learned potential PET-MAD ranked its faces and endings, and with D3 chose the arrangement, and but for magnetic metals and some other magnets set the film's thinning and inner displacements and each slab's far face, which DFT holds as they are. r²SCAN+rVV10 in our DFT code (PAW, 480 eV, dipole correction) relaxed up to 6 Å on each side of the interface, and the same atoms of each slab alone, for up to three pairs of endings. The values are those of the pair with the highest work of separation less the cost of its two cuts, which is the potential's less what the bare slabs gain in DFT. Band edges are those of the unstrained bulk crystals in HSE06, plus any spin–orbit shift from r²SCAN in VASP, lined up by the atoms' potentials in each slab's middle, and followed to the interface along any field there.", "check_against_measurements": {"summary": "The barriers were compared with published measurements on 249 pairs, whatever face was measured and with a pair's two barriers related by its measured gap, and were 0.45 eV off for electrons and 0.53 for holes (root mean square), with the largest misses on wide gaps. Their differences between two substrates under one metal beat predicting none, though for electrons only narrowly without the gaps of over 5 eV, but those between two metals on one substrate didn't: they were 0.44 eV off against 0.38, though 70% of those measured at 0.2 eV or more had the right sign. The works were compared with those of 62 pairs, mostly from liquid drops on ceramics or glass and then raised by 28% (the median by which the solid metals' calculated surface energies exceed their liquids' measured surface tensions), and were 0.76 J/m² too high on average, most of all on nitrides, SiC and diamond, and their differences were worse than predicting none (1.04 against 0.54 J/m²). The dipole is unchecked. Where two metals' barriers were calculated to differ by 0.65 eV or more, the measured difference was typically a third of that, so a ranking of metals is the calculation's, and may not hold in real contacts. The 25 electron barriers that were calculated at 0.6 eV or less, with 1.5 eV or more for holes, were 0.5 eV too low on average. About a fifth of the library was added after this comparison: most of its magnets, ordered alloys and semimetals, every crystal of over 24 atoms, and those with Pr, Nd or a noble gas. Eleven electron barriers with those metals, seven of them Cr's, were then 0.77 eV off, or 0.43 without Cr on BN, which was 2.2 eV too low. Three more were stopped unfinished.", "properties": {"electron barrier": {"bar": "missed, with an error in a change of substrate of 0.63 eV, against a bar of 0.40 and 1.31 for predicting no change", "least_change_taken_as_resolved": "0.65 eV"}, "hole barrier": {"bar": "missed, with an error in a change of substrate of 0.80 eV, against a bar of 0.40 and 1.71 for predicting no change", "least_change_taken_as_resolved": "0.8 eV"}}, "failed": {"a barrier's change between two metals on one substrate": "an error of 0.44 eV, against a bar of 0.40 and 0.38 for predicting no change", "work of separation": "an error in a change of 1.04 J/m², against a bar of 0.45 and 0.54 for predicting no change"}}, "known_limit": "Against measurements of liquid metals on crystals with a gap, this method's works of separation did worse than predicting no change. They are those of ideal, clean faces, and can be many times the measured ones, above all on diamond, SiC and nitrides.", "warnings": ["HSE06 can miss a magnet's gap by over 1 eV. It makes those of iron(III)'s and chromium(III)'s oxides too wide, and those of manganese(II)'s compounds too narrow.", "Nothing tests how far the two crystals would react in time, or whether this interface could be grown. Other faces, endings or oxygen contents can give very different values."], "caution": "Some of these results are doubtful; see the notes after them.", "substrate": {"formula": "LaCrO3", "space_group": "Pnma", "lattice_lengths_A": [5.47, 7.74, 5.513], "face": "(001)", "cells_in_the_ending": 1, "outer_planes_before_relaxing": "O₂, O at 0.9 Å, La₂Cr₂ at 1.2 Å, O at 1.6 Å (the cut goes through a plane of O₄, and leaves it partly filled, with O₂)", "on_the_relaxed_bare_face": "each element's outermost atom lies at a depth of 0.0 Å for O, 0.9 Å for La and 1.0 Å for Cr", "space_group_note": "The group is that without the spins. The cell was relaxed in a magnetic order of lower symmetry.", "hse06_gap_eV": 4.41, "r2scan_rvv10_gap_without_spin_orbit_coupling_eV": 2.45, "spin_orbit_coupling_included": false, "bare_ionisation_energy_eV": 6.26, "bare_electron_affinity_eV": 1.85}, "film": {"formula": "Ir", "space_group": "Fm-3m", "lattice_lengths_A": [3.833, 3.833, 3.833], "face": "(110)", "cells_in_the_ending": 1, "outer_planes_before_relaxing": "Ir, Ir at 1.4 Å, Ir at 2.7 Å", "note": "The lattice lengths are the unstrained crystal's, and the bare levels the strained film's.", "bare_work_function_eV": 5.02}, "fit": "4 cells of Ir(110) on 1 of LaCrO₃(001), with [1-10] along [100], in 42.3 Å² and 106 atoms; the film is strained by +1.0% and +0.9% in the plane and −0.3% along its normal", "values": {"electron_barrier_eV": 2.43, "hole_barrier_eV": 1.97, "work_of_separation_J_per_m2": 2.34, "shortest_distance_across_A": 1.95, "interface_dipole_eV": 0.74}, "standard_errors": {}, "definitions": {"electron_barrier_eV": "The substrate's conduction edge less the Fermi level.", "hole_barrier_eV": "The Fermi level less the substrate's valence edge.", "work_of_separation_J_per_m2": "The energy to part the interface into two relaxed slabs, with the film still strained.", "shortest_distance_across_A": "The shortest distance between an atom of the substrate and one of the film.", "interface_dipole_eV": "How far joining raises the film's levels against the substrate's, from where a common vacuum level puts them."}, "search": ["the learned potential PET-MAD, with D3's dispersion, relaxed 32 placings of 2 pairs of endings, and has a work of separation of 2.06 J/m² for this one", "LaCrO₃ ends, before relaxing and in one cell of its face, in O₂, O at 0.9 Å, La₂Cr₂ at 1.2 Å, O at 1.6 Å (the cut goes through a plane of O₄, and leaves it partly filled, with O₂)", "the potential has no spin, and was given Ga in place of Cr"], "other_endings": ["in the same DFT with LaCrO₃ ending in O₂, O at 1.1 Å, La₂Cr₂ at 1.5 Å, O at 1.9 Å (the cut goes through a plane of O₄, and leaves it partly filled, with O₂), which ranks 0.10 J/m² behind: electron barrier 2.48 eV, hole barrier 1.93 eV, dipole +0.53 eV and work of separation 2.15 J/m², with a bare ionisation energy of 6.43 eV for LaCrO₃ and Ir–O nearest across (its joined cell's furthest atom, of O, moved 0.77 Å)"], "bonding": "shortest distance across 1.95 Å (Ir–O, the film's atom first); contacts within 1.17 times their covalent radii and 0.7 Å of both atoms' shortest: Ir–O 7.1 per nm² at 1.95–2.25 Å, Ir–Cr 4.7 per nm² at 2.75–2.76 Å, Ir–La 2.4 per nm² at 3.40 Å", "magnetism": ["bulk LaCrO₃ is antiferromagnetic, with 2.7 µB on Cr, which came lowest from 4 collinear starts in VASP's r²SCAN before it was relaxed, by 28 meV for each magnetic atom; longer and non-collinear orders weren't tried, and the real crystal's may differ", "in our DFT code's spheres, which differ from VASP's, its magnetic atoms nearest the interface have 2.3 µB on Cr, against 2.2 µB on Cr at the bare face; inside the slab they have 2.3 µB on Cr", "LaCrO₃'s cells are counted as magnetic ones, and its slab's moments needn't cancel", "LaCrO₃'s edges leave out spin–orbit coupling", "with spins started as in the bulk, the joined cell has 0.5 µB, and its parts 0.0"], "moments_of_the_structures_atoms_bohr_magnetons": [-0.04, 0.04, 0.0, 0.0, 2.23, -2.23, -0.0, -0.0, -0.0, 0.0, -0.0, 0.0, 0.0, -0.0, -2.28, 2.29, -0.0, -0.0, 0.0, -0.0, -0.0, 0.0, 0.0, -0.0, 2.32, -2.32, -0.0, 0.0, 0.0, -0.0, -0.0, 0.0, 0.0, -0.0, -2.32, 2.32, -0.0, 0.0, -0.0, -0.0, 0.0, -0.0, -0.0, 0.0, 2.31, -2.32, 0.0, -0.0, -0.0, 0.0, -0.0, 0.0, 0.0, 0.0, -2.3, 2.3, 0.0, 0.0, -0.0, 0.0, -0.0, 0.0, 0.01, 0.0, 2.29, -2.3, 0.0, 0.0, 0.02, -0.01, 0.05, 0.01, -0.01, -0.0, 0.0, 0.0, -0.03, 0.02, -0.03, -0.0, 0.01, 0.01, -0.0, 0.0, 0.0, 0.02, 0.03, 0.06, -0.02, 0.01, 0.0, -0.0, -0.0, -0.0, -0.02, 0.03, -0.07, 0.07, 0.01, 0.01, -0.01, -0.01, -0.0, 0.02, 0.02, 0.24], "structure": {"cell_A": [[5.47, 0.0, 0.0], [0.0, 7.74, 0.0], [0.0, 0.0, 44.8]], "symbols": "O O O La Cr Cr La O O O O O O La Cr Cr La O O O O O O La Cr Cr La O O O O O O La Cr Cr La O O O O O O La Cr Cr La O O O O O O La Cr Cr La O O O O O O La Cr Cr La O O O Ir Ir Ir Ir Ir Ir Ir Ir Ir Ir Ir Ir Ir Ir Ir Ir Ir Ir Ir Ir Ir Ir Ir Ir Ir Ir Ir Ir Ir Ir Ir Ir Ir Ir Ir Ir", "substrate_atoms": 70, "positions_from_the_learned_potential_A": [[1.79, 0.04, 6.86], [1.79, 3.83, 6.86], [5.21, 5.81, 7.46], [2.78, 1.94, 7.8], [0.19, 3.94, 7.87], [0.19, 7.67, 7.87], [2.72, 5.81, 7.79], [5.34, 1.93, 7.93], [4.02, 7.59, 9.05], [4.01, 4.02, 9.04], [1.2, 7.45, 9.47], [1.2, 4.15, 9.47], [2.62, 1.93, 10.21], [5.34, 5.81, 10.59], [2.74, 3.86, 10.6], [2.74, 0.01, 10.6], [0.06, 1.94, 10.57], [2.85, 5.8, 10.95], [4.23, 0.3, 11.85], [4.23, 3.57, 11.85], [1.5, 0.29, 12.12], [1.5, 3.58, 12.12], [0.04, 5.8, 12.98], [2.85, 1.94, 13.34], [0.0, 3.87, 13.37], [0.0, 0.0, 13.37], [2.62, 5.8, 13.39], [5.43, 1.94, 13.75], [3.97, 7.45, 14.62], [3.97, 4.16, 14.62], [1.24, 7.45, 14.88], [1.24, 4.16, 14.88], [2.69, 1.94, 15.74], [5.36, 5.8, 16.1], [2.74, 3.87, 16.12], [2.74, 0.0, 16.12], [0.11, 1.94, 16.15], [2.78, 5.8, 16.51], [4.23, 0.29, 17.37], [4.23, 3.58, 17.37], [1.5, 0.29, 17.63], [1.5, 3.58, 17.63], [0.04, 5.8, 18.5], [2.85, 1.94, 18.85], [0.0, 3.87, 18.88], [0.0, 0.0, 18.88], [2.62, 5.8, 18.91], [5.43, 1.94, 19.26], [3.96, 7.46, 20.08], [3.98, 4.16, 20.16], [1.22, 7.46, 20.46], [1.25, 4.2, 20.35], [2.63, 1.93, 21.26], [5.38, 5.82, 21.65], [2.71, 3.87, 21.63], [2.77, 0.01, 21.61], [0.1, 1.86, 21.7], [2.77, 5.81, 22.05], [4.18, 0.24, 22.79], [4.26, 3.53, 22.9], [1.38, 0.36, 23.46], [1.46, 3.59, 23.09], [0.12, 5.78, 24.12], [2.87, 1.97, 24.44], [0.0, 3.94, 24.35], [0.34, 7.51, 25.0], [2.87, 5.94, 24.44], [0.82, 2.7, 25.45], [3.99, 0.07, 25.36], [3.83, 4.02, 25.42], [3.84, 3.4, 37.94], [5.21, 1.47, 36.76], [3.84, 3.41, 35.36], [5.21, 1.47, 33.99], [3.84, 3.41, 32.67], [5.21, 1.47, 31.32], [3.85, 3.41, 29.94], [5.22, 1.47, 28.57], [3.8, 3.41, 27.35], [3.84, 7.27, 37.94], [5.21, 5.34, 36.76], [3.84, 7.28, 35.36], [5.21, 5.34, 33.99], [3.84, 7.28, 32.67], [5.2, 5.34, 31.31], [3.84, 7.3, 29.92], [5.23, 5.37, 28.56], [3.88, 7.25, 27.34], [1.11, 3.4, 37.94], [2.48, 1.47, 36.76], [1.11, 3.41, 35.36], [2.47, 1.47, 33.99], [1.11, 3.41, 32.67], [2.47, 1.47, 31.32], [1.11, 3.4, 29.93], [2.48, 1.48, 28.54], [1.05, 3.43, 27.33], [1.11, 7.27, 37.94], [2.48, 5.34, 36.76], [1.11, 7.28, 35.36], [2.47, 5.34, 33.99], [1.11, 7.28, 32.67], [2.47, 5.33, 31.31], [1.1, 7.27, 29.95], [2.46, 5.34, 28.55], [1.18, 7.26, 27.28]], "relaxed_positions_A": [[1.79, 0.04, 6.86], [1.79, 3.83, 6.86], [5.21, 5.81, 7.46], [2.78, 1.94, 7.8], [0.19, 3.94, 7.87], [0.19, 7.67, 7.87], [2.72, 5.81, 7.79], [5.34, 1.93, 7.93], [4.02, 7.59, 9.05], [4.01, 4.02, 9.04], [1.2, 7.45, 9.47], [1.2, 4.15, 9.47], [2.62, 1.93, 10.21], [5.34, 5.81, 10.59], [2.74, 3.86, 10.6], [2.74, 0.01, 10.6], [0.06, 1.94, 10.57], [2.85, 5.8, 10.95], [4.23, 0.3, 11.85], [4.23, 3.57, 11.85], [1.5, 0.29, 12.12], [1.5, 3.58, 12.12], [0.04, 5.8, 12.98], [2.85, 1.94, 13.34], [0.0, 3.87, 13.37], [0.0, 0.0, 13.37], [2.62, 5.8, 13.39], [5.43, 1.94, 13.75], [3.97, 7.45, 14.62], [3.97, 4.16, 14.62], [1.24, 7.45, 14.88], [1.24, 4.16, 14.88], [2.69, 1.94, 15.74], [5.36, 5.8, 16.1], [2.74, 3.87, 16.12], [2.74, 0.0, 16.12], [0.11, 1.94, 16.15], [2.78, 5.8, 16.51], [4.23, 0.29, 17.37], [4.23, 3.58, 17.37], [1.5, 0.29, 17.63], [1.5, 3.58, 17.63], [0.04, 5.8, 18.5], [2.85, 1.94, 18.85], [0.0, 3.87, 18.88], [0.0, 0.0, 18.88], [2.62, 5.8, 18.91], [5.43, 1.94, 19.26], [3.96, 7.49, 20.12], [3.95, 4.12, 20.1], [1.23, 7.45, 20.4], [1.23, 4.16, 20.39], [2.64, 1.93, 21.31], [5.35, 5.81, 21.64], [2.74, 3.87, 21.63], [2.74, -0.01, 21.65], [0.12, 1.92, 21.62], [2.83, 5.8, 21.97], [4.3, 0.32, 22.82], [4.3, 3.57, 22.78], [1.49, 0.14, 23.2], [1.49, 3.68, 23.17], [-0.04, 5.79, 24.07], [2.73, 1.88, 24.33], [-0.09, 3.84, 24.4], [-0.04, 7.71, 24.5], [2.51, 5.73, 24.35], [0.26, 2.0, 24.97], [3.69, -0.12, 25.25], [3.67, 3.88, 25.27], [3.51, 3.09, 37.62], [4.88, 1.15, 36.44], [3.51, 3.09, 35.04], [4.88, 1.15, 33.67], [3.51, 3.09, 32.35], [4.87, 1.16, 31.0], [3.51, 3.1, 29.65], [4.89, 1.16, 28.28], [3.51, 3.08, 27.08], [3.51, 6.96, 37.62], [4.88, 5.02, 36.44], [3.51, 6.96, 35.04], [4.88, 5.02, 33.67], [3.51, 6.96, 32.35], [4.87, 5.01, 30.99], [3.51, 6.96, 29.65], [4.9, 5.05, 28.27], [3.55, 6.94, 27.08], [0.78, 3.09, 37.62], [2.14, 1.15, 36.44], [0.77, 3.09, 35.04], [2.14, 1.15, 33.67], [0.77, 3.09, 32.35], [2.14, 1.15, 30.99], [0.78, 3.07, 29.59], [2.13, 1.14, 28.24], [0.72, 3.05, 26.91], [0.78, 6.96, 37.62], [2.14, 5.02, 36.44], [0.77, 6.96, 35.04], [2.14, 5.02, 33.67], [0.77, 6.96, 32.35], [2.14, 5.01, 30.99], [0.77, 6.95, 29.68], [2.12, 5.02, 28.24], [0.79, 6.97, 27.01]], "largest_force_eV_per_A": 0.075}, "notes_on_the_results": {"warnings": ["LaCrO₃'s bare levels, and so the dipole, are those of its partly filled plane, and may be far from a real surface's. So may the line-up, where the crystals hardly bond."]}, "run_times": ["structure search with the learned potential PET-MAD and D3 (106 atoms): 307 s on 16 vCPUs (AMD EPYC).", "r²SCAN+rVV10 potentials and edges of a bulk crystal in our DFT code (20 atoms): 41 s on 16 vCPUs (Intel Xeon).", "HSE06 band edges of a bulk crystal in our DFT code (20 atoms): 23 s on 16 vCPUs (AMD EPYC).", "r²SCAN+rVV10 relaxation of a slab in our DFT code, 5 runs (36 to 106 atoms): 34 to 3,114 s each on 16 vCPUs (AMD EPYC).", "r²SCAN+rVV10 single point of a slab in our DFT code, 2 runs (106 atoms): 507 to 801 s each on 60 vCPUs (AMD EPYC, Intel Xeon).", "r²SCAN+rVV10 single point of a slab in our DFT code, 3 runs (36 to 70 atoms): 43 to 172 s each on 16 vCPUs (AMD EPYC, Intel Xeon)."]}